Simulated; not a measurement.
{"property": "local vibrational modes of a defect", "host": "3C-SiC", "formula": "SiC", "defect": "C on a site of Si paired with P on a site of Si", "symbol": "C_Si–P_Si", "charge": "+1", "space_group_of_the_host": "F-43m", "series": ["Local modes of P on a site of Si paired with another defect, in 3C-SiC", "Local modes of C_Si–P_Si in 3C-SiC, by charge", "Local modes of C_Si–P_Si(+1) across hosts"], "method": "Every value is calculated by DFT, and not measured, in the plane-wave PAW program VASP 6.6.1, and is in the meta-GGA r²SCAN unless it's under another method's name. The cell has 90 sites, on the lattice of r²SCAN in our DFT code, with one mean-value k-point, a cutoff of 500 eV and the PAW files C_GW_new, P_GW and Si. Its charge has a uniform background, and its forces no correction for that. Each run began with a rough one in PBEsol, from neutral atoms, whose mismatch in charge can set off a BRMIX warning there. The form and spin that it starts from were the lowest at this charge in HSE06, in a search of many sites, shapes and spins in our DFT code, on an earlier build, in which this charge is stable for some Fermi levels. That leaves out states whose carrier spreads into the host's bands. Such a search misses a lower form in about 4% of cases. r²SCAN relaxed that start, and moved each light atom (C#2 and P#1) by ±0.02 Å along three axes. The other force constants began as the perfect supercell's in r²SCAN, with guessed springs for new bonds. Those that a local mode needs were then calculated, by further moves along it, until at least 95% of it lay along calculated moves. That analysis is by our own code. To compare methods, the screened hybrid HSE06 and the GGAs PBEsol and RPBE were each set to relax the defect in that cell, and to move it there along the highest of those modes, up to three (only the highest of a degenerate set), allowing for a small change in their shape. All keep that one lattice. Each method's own would change its values. There is no dispersion term, spin–orbit coupling, temperature or zero-point expansion of the lattice.", "lab_check": "For modes of heavier atoms, r²SCAN passed a check against 45 measured lines in semiconductors, with none in an oxide. It found no mode for one. Its harmonic values of the rest were 2.0% off on average and 9% at worst, and its changes between defects in one host were 8% off, with the right sign in 269 of the 270 that were over 3%. HSE06 was about 2% off, and PBEsol and RPBE 3 to 4% too low. Over both H and heavier atoms, 45 isotope shifts were 4.6% off. Most of the measured lines were read in abstracts, reviews and tables, and no mode in a gap of the host's bands was among them.", "known_error": "In 95 defects in oxides, nitrides and other crystals with wide gaps, a cell of about twice this size changed local modes by 0.5% on average and 2.6% at most, but for one that relaxed otherwise. A 2×2×2 k-mesh changed those of about 120 defects by 0.2% on average and 3% at most. Harder PAW files at 950 eV changed 115 defects' modes by 0.5% on average and 7% at most. Moving every atom changed three defects' by at most 0.2%. A mode near a band's edge can count as local in one cell and not in another, and one can be missed if it's weakly localised, above all in a gap, or if it lies mostly on a displaced neighbour. Under 1,000 cm⁻¹ HSE06's values, which come from its forces, are now and then rough. ", "definitions": "A local mode here lies outside the perfect crystal's phonon bands (over 1% above their top, or in a gap and 2.5% clear of them), and has at least 30% of its kinetic energy on the light atoms and their neighbours. The defect's other atoms may have modes of their own, which are given apart, and only where they were calculated and lie over 2% above the bands. The point group is that of the atoms within about 3 Å of the defect, to 0.05 Å. Modes that it makes degenerate are given as one, at their mean, since the cell's shape and its k-points can split them, and can lower the point group too. Wavenumbers are harmonic unless they're called anharmonic, and are for each element's commonest isotope. Whether a mode shows in infrared absorption or Raman scattering isn't calculated. A light atom's force constants and own wavenumbers are with every other atom held, along its three principal axes, and aren't lines of a spectrum. Its quartiles are those of the wavenumbers among which its kinetic energy along that axis is shared once all atoms move. Inside the host's bands these are rough, since they rest mostly on the perfect crystal's force constants, and are no sharp lines. A small v is a vacancy.", "structure_in_r²SCAN": {"shape": "One P lies on a 4-fold site of Si, with 4 C at 1.81 to 1.88 Å. One C lies on a 4-fold site of Si, with 4 C at 1.67 to 1.72 Å. Those two atoms are 3.02 Å apart.", "point_group": "Cs", "atoms_Å": {"P#1": "0.000 0.000 0.000", "C#2": "-2.139 2.138 0.003", "C#3": "-1.178 3.110 0.953", "C#4": "-3.114 1.174 0.954", "C#5": "-3.103 3.102 -0.990", "C#6": "-1.135 1.137 -0.974", "C#7": "1.089 1.016 1.037", "C#8": "-1.014 -1.087 1.042", "C#9": "1.058 -1.059 -1.075", "C#10": "-5.386 5.379 -1.108", "C#11": "-3.239 5.384 -3.278"}, "largest_force_left_eV/Å": 0.007}, "electrons_in_r²SCAN": {"net_spin_μB": 0, "least_gap_within_one_spin_at_the_k_point_eV": 2.79, "energies_of_other_net_spins_above_it_unrelaxed_eV": {"2 μB": 2.76}}, "top_of_the_host's_phonon_bands_in_r²SCAN": "965 cm⁻¹, from the force constants of a perfect cell of 216 sites. Those lack the long-range field of the longest longitudinal optical waves, which may lie higher, or in a gap. Without that field a gap among the optical bands can also close, and a mode in it then isn't listed.", "local_modes": [{"r²SCAN_wavenumber_cm⁻¹": 721, "degeneracy": 1, "lies": "in the gap between the host's phonon bands, from 644 to 743 cm⁻¹", "motion": "It's mostly a motion of other atoms, with under a tenth of its kinetic energy on C#2 and P#1.", "shares_of_its_kinetic_energy": {"C#5": 0.21, "C#4": 0.1, "C#10": 0.07, "C#8": 0.06, "C#6": 0.06, "C#9": 0.05, "C#3": 0.03, "C#11": 0.02}, "moves_for_a_longest_of_1": {"P#1": "0.04 -0.08 0.03", "C#2": "0.08 0.08 0.04", "C#3": "0.25 -0.28 0.12", "C#4": "0.04 -0.62 -0.29", "C#5": "-0.13 0.58 0.81", "C#6": "-0.09 0.13 -0.49", "C#7": "0.04 0.05 -0.07", "C#8": "0.29 0.10 0.44", "C#9": "-0.38 0.23 -0.22", "C#10": "0.41 -0.35 -0.11", "C#11": "-0.05 0.24 -0.22"}, "changes_of_bonds_with_those_moves": {"C#2–C#4": 0.25, "C#2–C#6": 0.17, "P#1–C#9": -0.28, "P#1–C#6": 0.48}, "isotopes_in_r²SCAN": [{"change": "¹³C in place of ¹²C at C#5", "wavenumber_cm⁻¹": 716, "shift_cm⁻¹": -5.1}], "by_method_cm⁻¹": {"r²SCAN": 721, "HSE06": 724, "PBEsol": 707, "RPBE": 716}, "methods'_range_as_%_of_their_mean": 2.5}, {"r²SCAN_wavenumber_cm⁻¹": 717, "degeneracy": 1, "lies": "in the gap between the host's phonon bands, from 644 to 743 cm⁻¹", "motion": "It's mostly a motion of other atoms, with under a tenth of its kinetic energy on C#2 and P#1.", "shares_of_its_kinetic_energy": {"C#7": 0.17, "C#3": 0.16, "C#5": 0.1, "C#11": 0.1, "C#8": 0.06, "C#2": 0.04, "C#9": 0.03}, "moves_for_a_longest_of_1": {"P#1": "0.06 0.03 0.02", "C#2": "-0.29 -0.34 -0.14", "C#3": "0.56 0.71 0.35", "C#4": "0.01 -0.13 -0.09", "C#5": "-0.69 -0.36 -0.07", "C#6": "0.30 0.11 -0.05", "C#7": "-0.51 -0.55 0.66", "C#8": "-0.27 -0.12 -0.55", "C#9": "0.12 0.43 -0.02", "C#10": "0.13 -0.13 0.08", "C#11": "0.01 0.50 -0.57"}, "changes_of_bonds_with_those_moves": {"C#2–C#3": 1.39, "C#2–C#4": -0.27, "C#2–C#5": 0.18, "P#1–C#7": -0.3, "P#1–C#9": -0.18}, "isotopes_in_r²SCAN": [{"change": "¹³C in place of ¹²C at C#2", "wavenumber_cm⁻¹": 716, "shift_cm⁻¹": -1.0}], "by_method_cm⁻¹": {"r²SCAN": 717, "HSE06": 731, "PBEsol": 715, "RPBE": 719}, "methods'_range_as_%_of_their_mean": 2.1}, {"r²SCAN_wavenumber_cm⁻¹": 712, "degeneracy": 1, "lies": "in the gap between the host's phonon bands, from 644 to 743 cm⁻¹", "motion": "It's mostly a motion of other atoms, with under a tenth of its kinetic energy on C#2 and P#1.", "shares_of_its_kinetic_energy": {"C#4": 0.19, "C#3": 0.18, "C#5": 0.1, "C#7": 0.08, "C#8": 0.06, "C#11": 0.04, "C#6": 0.03}, "moves_for_a_longest_of_1": {"C#2": "0.12 -0.02 -0.25", "C#3": "0.44 0.75 0.40", "C#4": "-0.69 -0.56 0.45", "C#5": "-0.04 0.28 -0.66", "C#6": "0.04 -0.37 -0.01", "C#7": "-0.16 0.41 -0.46", "C#8": "0.22 0.39 0.30", "C#9": "-0.19 -0.19 0.15", "C#10": "-0.14 0.17 0.13", "C#11": "0.19 -0.23 0.31"}, "changes_of_bonds_with_those_moves": {"C#2–C#3": 1.02, "C#2–C#4": 1.19, "C#2–C#5": 0.51, "P#1–C#7": -0.12, "P#1–C#8": -0.2, "P#1–C#6": -0.25}, "by_method_cm⁻¹": {"r²SCAN": 712, "HSE06": 728, "PBEsol": 713, "RPBE": 713}, "methods'_range_as_%_of_their_mean": 2.3}, {"r²SCAN_wavenumber_cm⁻¹": 705, "degeneracy": 1, "lies": "in the gap between the host's phonon bands, from 644 to 743 cm⁻¹", "motion": "It's mostly a motion of other atoms, with under a tenth of its kinetic energy on C#2 and P#1.", "shares_of_its_kinetic_energy": {"C#9": 0.37, "C#6": 0.16, "C#5": 0.05, "C#4": 0.04, "C#3": 0.03, "C#8": 0.02, "C#7": 0.02}, "moves_for_a_longest_of_1": {"P#1": "-0.02 0.04 0.08", "C#2": "0.07 -0.16 0.12", "C#3": "0.22 -0.10 0.16", "C#4": "0.26 -0.17 0.09", "C#5": "-0.27 0.15 0.22", "C#6": "-0.26 0.23 -0.55", "C#7": "-0.13 0.19 0.01", "C#8": "-0.20 0.12 0.03", "C#9": "0.61 -0.64 0.47", "C#11": "0.02 0.05 -0.08"}, "changes_of_bonds_with_those_moves": {"C#2–C#3": 0.15, "C#2–C#4": -0.12, "C#2–C#5": 0.31, "P#1–C#9": 0.53, "P#1–C#6": 0.58}, "isotopes_in_r²SCAN": [{"change": "¹³C in place of ¹²C at C#9", "wavenumber_cm⁻¹": 692, "shift_cm⁻¹": -12.6}]}, {"r²SCAN_wavenumber_cm⁻¹": 699, "degeneracy": 1, "lies": "in the gap between the host's phonon bands, from 644 to 743 cm⁻¹", "motion": "It's mostly a motion of other atoms, with under a tenth of its kinetic energy on C#2 and P#1.", "shares_of_its_kinetic_energy": {"C#4": 0.31, "C#3": 0.15, "C#8": 0.08, "C#2": 0.07, "C#7": 0.07, "C#6": 0.07}, "moves_for_a_longest_of_1": {"C#2": "0.38 0.30 0.00", "C#3": "-0.17 -0.42 -0.53", "C#4": "-0.56 -0.43 0.70", "C#5": "-0.01 0.23 -0.04", "C#6": "0.34 0.30 -0.07", "C#7": "0.02 -0.31 0.36", "C#8": "-0.35 0.11 -0.36", "C#9": "0.05 0.00 0.05", "C#11": "0.01 0.05 -0.04"}, "changes_of_bonds_with_those_moves": {"C#2–C#3": -1.04, "C#2–C#4": 1.38, "C#2–C#5": 0.2, "P#1–C#8": -0.11}, "isotopes_in_r²SCAN": [{"change": "¹³C in place of ¹²C at C#2", "wavenumber_cm⁻¹": 697, "shift_cm⁻¹": -2.2}, {"change": "¹³C in place of ¹²C at C#4", "wavenumber_cm⁻¹": 690, "shift_cm⁻¹": -9.4}]}, {"r²SCAN_wavenumber_cm⁻¹": 682, "degeneracy": 1, "lies": "in the gap between the host's phonon bands, from 644 to 743 cm⁻¹", "motion": "It mainly stretches C#5–C#2.", "shares_of_its_kinetic_energy": {"C#5": 0.53, "C#2": 0.1, "C#4": 0.05, "C#3": 0.04, "C#6": 0.04}, "moves_for_a_longest_of_1": {"P#1": "-0.02 0.04 -0.04", "C#2": "0.19 -0.21 0.32", "C#3": "-0.10 -0.26 -0.02", "C#4": "0.24 0.16 -0.13", "C#5": "-0.58 0.64 -0.50", "C#6": "0.14 -0.15 0.16", "C#7": "-0.02 0.05 -0.02", "C#9": "-0.03 0.06 -0.01", "C#10": "-0.03 0.02 0.15", "C#11": "0.15 0.04 -0.04"}, "changes_of_bonds_with_those_moves": {"C#2–C#3": -0.39, "C#2–C#4": -0.5, "C#2–C#5": 1.41, "P#1–C#6": -0.31}, "isotopes_in_r²SCAN": [{"change": "¹³C in place of ¹²C at C#2", "wavenumber_cm⁻¹": 680, "shift_cm⁻¹": -2.5}, {"change": "¹³C in place of ¹²C at C#5", "wavenumber_cm⁻¹": 668, "shift_cm⁻¹": -14.7}]}], "light_atoms_in_r²SCAN": [{"atom": "C#2", "neighbours_Å": {"C#3": 1.665, "C#4": 1.669, "C#5": 1.687, "C#6": 1.722}, "principal_axes": [{"axis": "0.75 0.58 0.32", "force_constant_eV/Å²": 21.8, "own_wavenumber_cm⁻¹": 703, "quartiles_cm⁻¹": [610, 700, 810]}, {"axis": "0.01 -0.49 0.87", "force_constant_eV/Å²": 21.2, "own_wavenumber_cm⁻¹": 693, "quartiles_cm⁻¹": [590, 620, 810]}, {"axis": "-0.67 0.65 0.37", "force_constant_eV/Å²": 18.8, "own_wavenumber_cm⁻¹": 653, "quartiles_cm⁻¹": [580, 600, 780]}]}, {"atom": "P#1", "neighbours_Å": {"C#7": 1.815, "C#8": 1.815, "C#9": 1.843, "C#6": 1.879}, "principal_axes": [{"axis": "0.71 0.71 0.05", "force_constant_eV/Å²": 30.9, "own_wavenumber_cm⁻¹": 521, "quartiles_cm⁻¹": [350, 440, 580]}, {"axis": "-0.19 0.12 0.97", "force_constant_eV/Å²": 29.8, "own_wavenumber_cm⁻¹": 512, "quartiles_cm⁻¹": [340, 440, 590]}, {"axis": "-0.68 0.70 -0.22", "force_constant_eV/Å²": 26.3, "own_wavenumber_cm⁻¹": 481, "quartiles_cm⁻¹": [340, 410, 570]}]}], "bonds_by_method_Å": {"mean from C#2 to C#3, C#4, C#5 and C#6": {"r²SCAN": 1.686, "HSE06": 1.674, "PBEsol": 1.665, "RPBE": 1.673}, "mean from P#1 to C#7, C#8, C#9 and C#6": {"r²SCAN": 1.838, "HSE06": 1.837, "PBEsol": 1.836, "RPBE": 1.84}}, "host_crystal": {"primitive_cell_Å": ["2.1783 -2.1783 0.0000", "-2.1783 0.0000 -2.1783", "2.1783 2.1783 0.0000"], "supercell_matrices": {"90 sites": [[1, 2, 4], [-1, 3, 1], [-4, -3, -2]]}}, "run_times": ["r²SCAN relaxation, force constants and local modes, in VASP, in the small cell (90 atoms): 5,377 s on 16 vCPUs (AMD EPYC).", "HSE06 relaxation and displacements, in VASP, in the small cell (90 atoms): 1,103 s on 16 vCPUs (AMD EPYC).", "PBEsol relaxation and displacements, in VASP, in the small cell (90 atoms): 310 s on 16 vCPUs (AMD EPYC).", "RPBE relaxation and displacements, in VASP, in the small cell (90 atoms): 292 s on 16 vCPUs (AMD EPYC).", "r²SCAN single point at another spin, in VASP, in the small cell (90 atoms): 126 s on 16 vCPUs (AMD EPYC)."]}